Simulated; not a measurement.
{"series": "Diffusion of S in place of Ni, with one Ni vacancy, along grain boundaries of NiSi2 (fluorite)", "what_changes": "the boundary", "about": "These values are gathered from the members' own records, and the series may have further members that aren't given here. A pair of members is compared in the methods that have both. The methods disagree on it if two put it in opposite orders, each by more than any stated margin, and it's otherwise too close to tell if one is within that margin. Signs are counted likewise. A percentage is null where the mean size is within the margin. Agreement between methods doesn't show that they're right.", "quantities": [{"quantity": "migration barrier in the easiest direction, in eV", "methods_and_checks": ["r²SCAN forms and saddles in the DFT code, from a learned potential's search, with the other methods as single points on those structures, scaled to their own lattices. They're at 0 K, with one defect in a small periodic cell. Each migration barrier counts from the lowest state in its own cell, so a boundary that binds the mover can have a higher one than the crystal and still carry more. A migration barrier leaves out the cost of forming the defect. Antisites weren't sought beside a guest, while one of the host's own defects stands for any small group that was found with that atom less or more. Too few measurements could be compared to pass or fail our migration barriers in conducting compounds. The mean error of r²SCAN was 1.56 eV for 3 loosely measured activation energies of guests in films of TiN (205% of their size, with all of ours too high). Such measurements disagree widely, and a film may have open gaps between its grains. "], "members": [{"member": "Σ11 (113)[1-10] symmetric tilt boundary", "note": "At the boundary its lowest form is S on Si, Si on Ni and an empty site of Ni, which in r²SCAN is 0.94 eV under the lowest listed one with no antisite. In the perfect crystal its lowest form is Si on Ni and an empty site of Ni. For S in place of Ni, with one Ni vacancy, at the boundary: in this narrow cell it can travel through its periodic image, by a closed row of displaced atoms or by leaving a part of itself behind, which is no lone defect's route. Such forms, and the hops whose proposed paths do so, were set aside. For S in place of Ni, with one Ni vacancy, at the boundary: its lowest form has an atom on another element's site, and might come apart. Such forms weren't sought systematically, so other cells may have one that was missed. In r²SCAN, at the relaxations' settings, it lies 0.34 eV under the lowest relaxed form with none, from which its barriers would be that much lower. For S in place of Ni, with one Ni vacancy, at the boundary: its route along [1-10] passes a form with an atom on another element's site, and such routes weren't sought systematically. At the boundary a lone Ni vacancy's lowest form has antisites in r²SCAN. Those weren't sought systematically beside the guest, so the pair may be only metastable, and its values don't compare with that vacancy's. In the perfect crystal a lone Ni vacancy's lowest route passes through antisites in r²SCAN. Those weren't sought systematically beside the guest, so the guest's barrier may be too high, and its values don't compare with that vacancy's.", "r²SCAN": 1.95, "PBEsol": 1.86, "RPBE": 1.64}, {"member": "Σ5 (310)[001] symmetric tilt boundary", "note": "In the perfect crystal its lowest form is Si on Ni and an empty site of Ni. For S in place of Ni, with one Ni vacancy, at the boundary: its route along [001] passes a form with an atom on another element's site, and such routes weren't sought systematically. At the boundary a lone Ni vacancy's lowest route passes through antisites in r²SCAN. Those weren't sought systematically beside the guest, so the guest's barrier may be too high, and its values don't compare with that vacancy's. In the perfect crystal a lone Ni vacancy's lowest route passes through antisites in r²SCAN. Those weren't sought systematically beside the guest, so the guest's barrier may be too high, and its values don't compare with that vacancy's.", "r²SCAN": 3.01, "PBEsol": 2.63, "RPBE": 2.51}, {"member": "Σ5 (210)[001] symmetric tilt boundary", "note": "In the perfect crystal its lowest form is Si on Ni and an empty site of Ni. For S in place of Ni, with one Ni vacancy, at the boundary: its route along [001] passes a form with an atom on another element's site, and such routes weren't sought systematically. At the boundary a lone Ni vacancy's lowest route passes through antisites in r²SCAN. Those weren't sought systematically beside the guest, so the guest's barrier may be too high, and its values don't compare with that vacancy's. In the perfect crystal a lone Ni vacancy's lowest route passes through antisites in r²SCAN. Those weren't sought systematically beside the guest, so the guest's barrier may be too high, and its values don't compare with that vacancy's.", "r²SCAN": 3.13, "PBEsol": 2.39, "RPBE": 2.44}], "agreement": {"margin": 0.05, "all methods": {"on_each_member's_sign": {"agree": 3, "disagree": 0}, "on_each_pair's_order": {"agree": 2, "disagree": 1}}, "PBEsol against r²SCAN": {"on_each_member's_sign": {"agree": 3, "disagree": 0}, "on_each_pair's_order": {"agree": 2, "disagree": 1}, "mean_difference": -0.403, "mean_absolute_difference_as_percent_of_the_mean_size": 15.0, "mean_absolute_difference_in_changes_between_members_as_percent_of_their_mean_size": 55.1}, "RPBE against r²SCAN": {"on_each_member's_sign": {"agree": 3, "disagree": 0}, "on_each_pair's_order": {"agree": 2, "disagree": 1}, "mean_difference": -0.5, "mean_absolute_difference_as_percent_of_the_mean_size": 18.5, "mean_absolute_difference_in_changes_between_members_as_percent_of_their_mean_size": 32.2}}}, {"quantity": "segregation energy of the lowest state, in eV (negative where it's bound)", "methods_and_checks": ["r²SCAN forms and saddles in the DFT code, from a learned potential's search, with the other methods as single points on those structures, scaled to their own lattices. They're at 0 K, with one defect in a small periodic cell. Each migration barrier counts from the lowest state in its own cell, so a boundary that binds the mover can have a higher one than the crystal and still carry more. A migration barrier leaves out the cost of forming the defect. Antisites weren't sought beside a guest, while one of the host's own defects stands for any small group that was found with that atom less or more. Too few measurements could be compared to pass or fail our migration barriers in conducting compounds. The mean error of r²SCAN was 1.56 eV for 3 loosely measured activation energies of guests in films of TiN (205% of their size, with all of ours too high). Such measurements disagree widely, and a film may have open gaps between its grains. "], "members": [{"member": "Σ11 (113)[1-10] symmetric tilt boundary", "note": "At the boundary its lowest form is S on Si, Si on Ni and an empty site of Ni, which in r²SCAN is 0.94 eV under the lowest listed one with no antisite. In the perfect crystal its lowest form is Si on Ni and an empty site of Ni. For S in place of Ni, with one Ni vacancy, at the boundary: in this narrow cell it can travel through its periodic image, by a closed row of displaced atoms or by leaving a part of itself behind, which is no lone defect's route. Such forms, and the hops whose proposed paths do so, were set aside. For S in place of Ni, with one Ni vacancy, at the boundary: its lowest form has an atom on another element's site, and might come apart. Such forms weren't sought systematically, so other cells may have one that was missed. In r²SCAN, at the relaxations' settings, it lies 0.34 eV under the lowest relaxed form with none, from which its barriers would be that much lower. For S in place of Ni, with one Ni vacancy, at the boundary: its route along [1-10] passes a form with an atom on another element's site, and such routes weren't sought systematically. For S in place of Ni, with one Ni vacancy, in the perfect crystal: its lowest form has an atom on another element's site, and might come apart. Such forms weren't sought systematically, so other cells may have one that was missed. In r²SCAN, at the relaxations' settings, it lies 0.69 eV under the lowest relaxed form with none, from which its barriers would be that much lower. For S in place of Ni, with one Ni vacancy, in the perfect crystal: its route in any direction passes a form with an atom on another element's site, and such routes weren't sought systematically. At the boundary a lone Ni vacancy's lowest form has antisites in r²SCAN. Those weren't sought systematically beside the guest, so the pair may be only metastable, and its values don't compare with that vacancy's. In the perfect crystal a lone Ni vacancy's lowest route passes through antisites in r²SCAN. Those weren't sought systematically beside the guest, so the guest's barrier may be too high, and its values don't compare with that vacancy's.", "r²SCAN": -1.86, "PBEsol": -1.72, "RPBE": -1.61}, {"member": "Σ5 (310)[001] symmetric tilt boundary", "note": "In the perfect crystal its lowest form is Si on Ni and an empty site of Ni. For S in place of Ni, with one Ni vacancy, at the boundary: its route along [001] passes a form with an atom on another element's site, and such routes weren't sought systematically. For S in place of Ni, with one Ni vacancy, in the perfect crystal: its lowest form has an atom on another element's site, and might come apart. Such forms weren't sought systematically, so other cells may have one that was missed. In r²SCAN, at the relaxations' settings, it lies 0.69 eV under the lowest relaxed form with none, from which its barriers would be that much lower. For S in place of Ni, with one Ni vacancy, in the perfect crystal: its route in any direction passes a form with an atom on another element's site, and such routes weren't sought systematically. At the boundary a lone Ni vacancy's lowest route passes through antisites in r²SCAN. Those weren't sought systematically beside the guest, so the guest's barrier may be too high, and its values don't compare with that vacancy's. In the perfect crystal a lone Ni vacancy's lowest route passes through antisites in r²SCAN. Those weren't sought systematically beside the guest, so the guest's barrier may be too high, and its values don't compare with that vacancy's.", "r²SCAN": -2.99, "PBEsol": -2.65, "RPBE": -2.44}, {"member": "Σ5 (210)[001] symmetric tilt boundary", "note": "In the perfect crystal its lowest form is Si on Ni and an empty site of Ni. For S in place of Ni, with one Ni vacancy, at the boundary: its route along [001] passes a form with an atom on another element's site, and such routes weren't sought systematically. For S in place of Ni, with one Ni vacancy, in the perfect crystal: its lowest form has an atom on another element's site, and might come apart. Such forms weren't sought systematically, so other cells may have one that was missed. In r²SCAN, at the relaxations' settings, it lies 0.69 eV under the lowest relaxed form with none, from which its barriers would be that much lower. For S in place of Ni, with one Ni vacancy, in the perfect crystal: its route in any direction passes a form with an atom on another element's site, and such routes weren't sought systematically. At the boundary a lone Ni vacancy's lowest route passes through antisites in r²SCAN. Those weren't sought systematically beside the guest, so the guest's barrier may be too high, and its values don't compare with that vacancy's. In the perfect crystal a lone Ni vacancy's lowest route passes through antisites in r²SCAN. Those weren't sought systematically beside the guest, so the guest's barrier may be too high, and its values don't compare with that vacancy's.", "r²SCAN": -3.03, "PBEsol": -2.39, "RPBE": -2.43}], "agreement": {"margin": 0.05, "all methods": {"on_each_member's_sign": {"agree": 3, "disagree": 0}, "on_each_pair's_order": {"agree": 2, "disagree": 0, "too_close_to_tell": 1}}, "PBEsol against r²SCAN": {"on_each_member's_sign": {"agree": 3, "disagree": 0}, "on_each_pair's_order": {"agree": 2, "disagree": 0, "too_close_to_tell": 1}, "mean_difference": 0.373, "mean_absolute_difference_as_percent_of_the_mean_size": 14.2, "mean_absolute_difference_in_changes_between_members_as_percent_of_their_mean_size": 42.7}, "RPBE against r²SCAN": {"on_each_member's_sign": {"agree": 3, "disagree": 0}, "on_each_pair's_order": {"agree": 2, "disagree": 0, "too_close_to_tell": 1}, "mean_difference": 0.467, "mean_absolute_difference_as_percent_of_the_mean_size": 17.8, "mean_absolute_difference_in_changes_between_members_as_percent_of_their_mean_size": 29.9}}}, {"quantity": "migration barrier in the easiest direction less the perfect crystal's, in eV", "methods_and_checks": ["r²SCAN forms and saddles in the DFT code, from a learned potential's search, with the other methods as single points on those structures, scaled to their own lattices. They're at 0 K, with one defect in a small periodic cell. Each migration barrier counts from the lowest state in its own cell, so a boundary that binds the mover can have a higher one than the crystal and still carry more. A migration barrier leaves out the cost of forming the defect. Antisites weren't sought beside a guest, while one of the host's own defects stands for any small group that was found with that atom less or more. Too few measurements could be compared to pass or fail our migration barriers in conducting compounds. The mean error of r²SCAN was 1.56 eV for 3 loosely measured activation energies of guests in films of TiN (205% of their size, with all of ours too high). Such measurements disagree widely, and a film may have open gaps between its grains. "], "members": [{"member": "Σ11 (113)[1-10] symmetric tilt boundary", "note": "At the boundary its lowest form is S on Si, Si on Ni and an empty site of Ni, which in r²SCAN is 0.94 eV under the lowest listed one with no antisite. In the perfect crystal its lowest form is Si on Ni and an empty site of Ni. For S in place of Ni, with one Ni vacancy, at the boundary: in this narrow cell it can travel through its periodic image, by a closed row of displaced atoms or by leaving a part of itself behind, which is no lone defect's route. Such forms, and the hops whose proposed paths do so, were set aside. For S in place of Ni, with one Ni vacancy, at the boundary: its lowest form has an atom on another element's site, and might come apart. Such forms weren't sought systematically, so other cells may have one that was missed. In r²SCAN, at the relaxations' settings, it lies 0.34 eV under the lowest relaxed form with none, from which its barriers would be that much lower. For S in place of Ni, with one Ni vacancy, at the boundary: its route along [1-10] passes a form with an atom on another element's site, and such routes weren't sought systematically. For S in place of Ni, with one Ni vacancy, in the perfect crystal: its lowest form has an atom on another element's site, and might come apart. Such forms weren't sought systematically, so other cells may have one that was missed. In r²SCAN, at the relaxations' settings, it lies 0.69 eV under the lowest relaxed form with none, from which its barriers would be that much lower. For S in place of Ni, with one Ni vacancy, in the perfect crystal: its route in any direction passes a form with an atom on another element's site, and such routes weren't sought systematically. At the boundary a lone Ni vacancy's lowest form has antisites in r²SCAN. Those weren't sought systematically beside the guest, so the pair may be only metastable, and its values don't compare with that vacancy's. In the perfect crystal a lone Ni vacancy's lowest route passes through antisites in r²SCAN. Those weren't sought systematically beside the guest, so the guest's barrier may be too high, and its values don't compare with that vacancy's.", "r²SCAN": -0.7, "PBEsol": -0.45, "RPBE": -0.53}, {"member": "Σ5 (310)[001] symmetric tilt boundary", "note": "In the perfect crystal its lowest form is Si on Ni and an empty site of Ni. For S in place of Ni, with one Ni vacancy, at the boundary: its route along [001] passes a form with an atom on another element's site, and such routes weren't sought systematically. For S in place of Ni, with one Ni vacancy, in the perfect crystal: its lowest form has an atom on another element's site, and might come apart. Such forms weren't sought systematically, so other cells may have one that was missed. In r²SCAN, at the relaxations' settings, it lies 0.69 eV under the lowest relaxed form with none, from which its barriers would be that much lower. For S in place of Ni, with one Ni vacancy, in the perfect crystal: its route in any direction passes a form with an atom on another element's site, and such routes weren't sought systematically. At the boundary a lone Ni vacancy's lowest route passes through antisites in r²SCAN. Those weren't sought systematically beside the guest, so the guest's barrier may be too high, and its values don't compare with that vacancy's. In the perfect crystal a lone Ni vacancy's lowest route passes through antisites in r²SCAN. Those weren't sought systematically beside the guest, so the guest's barrier may be too high, and its values don't compare with that vacancy's.", "r²SCAN": 0.36, "PBEsol": 0.32, "RPBE": 0.34}, {"member": "Σ5 (210)[001] symmetric tilt boundary", "note": "In the perfect crystal its lowest form is Si on Ni and an empty site of Ni. For S in place of Ni, with one Ni vacancy, at the boundary: its route along [001] passes a form with an atom on another element's site, and such routes weren't sought systematically. For S in place of Ni, with one Ni vacancy, in the perfect crystal: its lowest form has an atom on another element's site, and might come apart. Such forms weren't sought systematically, so other cells may have one that was missed. In r²SCAN, at the relaxations' settings, it lies 0.69 eV under the lowest relaxed form with none, from which its barriers would be that much lower. For S in place of Ni, with one Ni vacancy, in the perfect crystal: its route in any direction passes a form with an atom on another element's site, and such routes weren't sought systematically. At the boundary a lone Ni vacancy's lowest route passes through antisites in r²SCAN. Those weren't sought systematically beside the guest, so the guest's barrier may be too high, and its values don't compare with that vacancy's. In the perfect crystal a lone Ni vacancy's lowest route passes through antisites in r²SCAN. Those weren't sought systematically beside the guest, so the guest's barrier may be too high, and its values don't compare with that vacancy's.", "r²SCAN": 0.48, "PBEsol": 0.08, "RPBE": 0.27}], "agreement": {"margin": 0.05, "all methods": {"on_each_member's_sign": {"agree": 3, "disagree": 0}, "on_each_pair's_order": {"agree": 2, "disagree": 1}}, "PBEsol against r²SCAN": {"on_each_member's_sign": {"agree": 3, "disagree": 0}, "on_each_pair's_order": {"agree": 2, "disagree": 1}, "mean_difference": -0.0633, "mean_absolute_difference_as_percent_of_the_mean_size": 44.8, "mean_absolute_difference_in_changes_between_members_as_percent_of_their_mean_size": 55.1}, "RPBE against r²SCAN": {"on_each_member's_sign": {"agree": 3, "disagree": 0}, "on_each_pair's_order": {"agree": 2, "disagree": 1}, "mean_difference": -0.02, "mean_absolute_difference_as_percent_of_the_mean_size": 26.0, "mean_absolute_difference_in_changes_between_members_as_percent_of_their_mean_size": 32.2}}}, {"quantity": "activation energy of that mover's dilute flux in the easiest direction less the perfect crystal's, in eV (with the segregation energy counted)", "methods_and_checks": ["r²SCAN forms and saddles in the DFT code, from a learned potential's search, with the other methods as single points on those structures, scaled to their own lattices. They're at 0 K, with one defect in a small periodic cell. Each migration barrier counts from the lowest state in its own cell, so a boundary that binds the mover can have a higher one than the crystal and still carry more. A migration barrier leaves out the cost of forming the defect. Antisites weren't sought beside a guest, while one of the host's own defects stands for any small group that was found with that atom less or more. Too few measurements could be compared to pass or fail our migration barriers in conducting compounds. The mean error of r²SCAN was 1.56 eV for 3 loosely measured activation energies of guests in films of TiN (205% of their size, with all of ours too high). Such measurements disagree widely, and a film may have open gaps between its grains. "], "members": [{"member": "Σ11 (113)[1-10] symmetric tilt boundary", "note": "At the boundary its lowest form is S on Si, Si on Ni and an empty site of Ni, which in r²SCAN is 0.94 eV under the lowest listed one with no antisite. In the perfect crystal its lowest form is Si on Ni and an empty site of Ni. For S in place of Ni, with one Ni vacancy, at the boundary: in this narrow cell it can travel through its periodic image, by a closed row of displaced atoms or by leaving a part of itself behind, which is no lone defect's route. Such forms, and the hops whose proposed paths do so, were set aside. For S in place of Ni, with one Ni vacancy, at the boundary: its lowest form has an atom on another element's site, and might come apart. Such forms weren't sought systematically, so other cells may have one that was missed. In r²SCAN, at the relaxations' settings, it lies 0.34 eV under the lowest relaxed form with none, from which its barriers would be that much lower. For S in place of Ni, with one Ni vacancy, at the boundary: its route along [1-10] passes a form with an atom on another element's site, and such routes weren't sought systematically. For S in place of Ni, with one Ni vacancy, in the perfect crystal: its lowest form has an atom on another element's site, and might come apart. Such forms weren't sought systematically, so other cells may have one that was missed. In r²SCAN, at the relaxations' settings, it lies 0.69 eV under the lowest relaxed form with none, from which its barriers would be that much lower. For S in place of Ni, with one Ni vacancy, in the perfect crystal: its route in any direction passes a form with an atom on another element's site, and such routes weren't sought systematically. At the boundary a lone Ni vacancy's lowest form has antisites in r²SCAN. Those weren't sought systematically beside the guest, so the pair may be only metastable, and its values don't compare with that vacancy's. In the perfect crystal a lone Ni vacancy's lowest route passes through antisites in r²SCAN. Those weren't sought systematically beside the guest, so the guest's barrier may be too high, and its values don't compare with that vacancy's.", "r²SCAN": -2.56, "PBEsol": -2.17, "RPBE": -2.14}, {"member": "Σ5 (310)[001] symmetric tilt boundary", "note": "In the perfect crystal its lowest form is Si on Ni and an empty site of Ni. For S in place of Ni, with one Ni vacancy, at the boundary: its route along [001] passes a form with an atom on another element's site, and such routes weren't sought systematically. For S in place of Ni, with one Ni vacancy, in the perfect crystal: its lowest form has an atom on another element's site, and might come apart. Such forms weren't sought systematically, so other cells may have one that was missed. In r²SCAN, at the relaxations' settings, it lies 0.69 eV under the lowest relaxed form with none, from which its barriers would be that much lower. For S in place of Ni, with one Ni vacancy, in the perfect crystal: its route in any direction passes a form with an atom on another element's site, and such routes weren't sought systematically. At the boundary a lone Ni vacancy's lowest route passes through antisites in r²SCAN. Those weren't sought systematically beside the guest, so the guest's barrier may be too high, and its values don't compare with that vacancy's. In the perfect crystal a lone Ni vacancy's lowest route passes through antisites in r²SCAN. Those weren't sought systematically beside the guest, so the guest's barrier may be too high, and its values don't compare with that vacancy's.", "r²SCAN": -2.63, "PBEsol": -2.33, "RPBE": -2.09}, {"member": "Σ5 (210)[001] symmetric tilt boundary", "note": "In the perfect crystal its lowest form is Si on Ni and an empty site of Ni. For S in place of Ni, with one Ni vacancy, at the boundary: its route along [001] passes a form with an atom on another element's site, and such routes weren't sought systematically. For S in place of Ni, with one Ni vacancy, in the perfect crystal: its lowest form has an atom on another element's site, and might come apart. Such forms weren't sought systematically, so other cells may have one that was missed. In r²SCAN, at the relaxations' settings, it lies 0.69 eV under the lowest relaxed form with none, from which its barriers would be that much lower. For S in place of Ni, with one Ni vacancy, in the perfect crystal: its route in any direction passes a form with an atom on another element's site, and such routes weren't sought systematically. At the boundary a lone Ni vacancy's lowest route passes through antisites in r²SCAN. Those weren't sought systematically beside the guest, so the guest's barrier may be too high, and its values don't compare with that vacancy's. In the perfect crystal a lone Ni vacancy's lowest route passes through antisites in r²SCAN. Those weren't sought systematically beside the guest, so the guest's barrier may be too high, and its values don't compare with that vacancy's.", "r²SCAN": -2.55, "PBEsol": -2.31, "RPBE": -2.16}], "agreement": {"margin": 0.05, "all methods": {"on_each_member's_sign": {"agree": 3, "disagree": 0}, "on_each_pair's_order": {"agree": 0, "disagree": 1, "too_close_to_tell": 2}}, "PBEsol against r²SCAN": {"on_each_member's_sign": {"agree": 3, "disagree": 0}, "on_each_pair's_order": {"agree": 1, "disagree": 0, "too_close_to_tell": 2}, "mean_difference": 0.31, "mean_absolute_difference_as_percent_of_the_mean_size": 12.0, "mean_absolute_difference_in_changes_between_members_as_percent_of_their_mean_size": 187.5}, "RPBE against r²SCAN": {"on_each_member's_sign": {"agree": 3, "disagree": 0}, "on_each_pair's_order": {"agree": 0, "disagree": 1, "too_close_to_tell": 2}, "mean_difference": 0.45, "mean_absolute_difference_as_percent_of_the_mean_size": 17.4, "mean_absolute_difference_in_changes_between_members_as_percent_of_their_mean_size": 187.5}}}]}